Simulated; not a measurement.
{"formula": "Sc2Mg2Zn", "space_group": "I4/mmm", "property": "Bader charges", "method": {"name": "r²SCAN, with Bader's analysis of the density", "program": "our DFT code", "known_error": "In our tests on over 100 crystals, our DFT code's and VASP's mean charges of an element differed by 0.01 e in the median, and by about 0.3 e at most, in perchlorates, where our DFT code's match a calculation with all the electrons."}, "notes": ["A Bader charge is not an oxidation state: in a salt it's usually smaller, and in an alloy it also counts how the atoms share the space.", "Our own script averages the atoms' charges, and gives any maximum of the density on a bond between two like atoms of a non-metal or metalloid to those atoms.", "Electrons between the atoms, as in an electride, count as an atom's unless the density has a maximum there."], "caution": "The crystal's structure or ground state is in some doubt; see the notes after the results.", "structure": {"cell": {"a": 3.342, "c": 19.051}, "sites": [["Sc", "4e", 0, 0, 0.4149], ["Mg", "4e", 0, 0, 0.1991], ["Zn", "2a", 0, 0, 0]], "relaxed_in": "r²SCAN", "starting_structure": "a guess, made by putting other elements into another crystal's structure, and relaxing or resizing it with learned potentials"}, "values": {"mean_charges_e": {"Sc": 1.18, "Mg": -0.3, "Zn": -1.76}, "mean_basin_volumes_Å3": {"Sc": 15.2, "Mg": 24.4, "Zn": 27.3}}, "ground_state": {"method": "r²SCAN", "program": "our DFT code", "energy_above_hull_meV_per_atom": 9, "magnetic_order": "antiferromagnetic"}, "notes_on_the_results": {"notes": ["The remaining notes are on the crystal's structure and ground state.", "DFT often gives a metal weak moments that the real one lacks, so this one's may not be real."]}, "run_times": {"this_property": ["Our DFT code, r²SCAN single point with Bader charges (10 atoms, 512 k-points, spin-polarised): 29 s on 16 vCPUs (AMD EPYC)."]}}